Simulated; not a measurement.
{"material": "P2₁3 CoSi(111) on P6₃22 SrTa₄O₁₁(11-20)", "family": "metals on semiconductors and insulators", "design": {"substrate": "SrTa4O11", "film": "CoSi", "fit": 1}, "method": "One abrupt interface between two stoichiometric slabs in vacuum, at 0 K, with the film strained to the substrate. Indices are on the axes of each space group's standard setting. Each crystal was relaxed beforehand in r²SCAN+rVV10 in VASP. The learned potential PET-MAD ranked its faces and endings, and with D3 chose the arrangement, and but for magnetic metals and some other magnets set the film's thinning and inner displacements and each slab's far face, which DFT holds as they are. r²SCAN+rVV10 in our DFT code (PAW, 480 eV, dipole correction) relaxed up to 6 Å on each side of the interface, and the same atoms of each slab alone, for up to three pairs of endings. The values are those of the pair with the highest work of separation less the cost of its two cuts, which is the potential's less what the bare slabs gain in DFT. That pair's bare substrate is then looked up in a table, made once beforehand, of the slabs that this library's calculations relaxed for the same cut of that face. The lowest in the same cell and on the same k-mesh is taken, unless one on another mesh, or in a smaller cell that tiles this one, is clearly lower. Any with more paired anions is passed over. The table's slab is run as it stands, in this cell and on this k-mesh, and here it's 0.21 J/m² lower than the search's own. So the work of separation, the substrate's bare levels and the dipole are that slab's. The bare film is the search's own, and may not be its lowest. The field that carries the joined cell's band edges to the interface is still fitted with the search's own slab. Band edges are those of the unstrained bulk crystals in HSE06, plus any spin–orbit shift, lined up by the atoms' potentials in each slab's middle, and followed to the interface along any field there. The spin–orbit shifts of SrTa₄O₁₁ are from r²SCAN in VASP.", "check_against_measurements": {"summary": "The barriers were compared with published measurements on 249 pairs, whatever face was measured and with a pair's two barriers related by its measured gap, and were 0.45 eV off for electrons and 0.53 for holes (root mean square), with the largest misses on wide gaps. Their differences between two substrates under one metal beat predicting none, though for electrons only narrowly without the gaps of over 5 eV, but those between two metals on one substrate didn't: they were 0.44 eV off against 0.38, though 70% of those measured at 0.2 eV or more had the right sign. The works were compared with those of 62 pairs, mostly from liquid drops on ceramics or glass and then raised by 28% (the median by which the solid metals' calculated surface energies exceed their liquids' measured surface tensions), and were 0.76 J/m² too high on average, most of all on nitrides, SiC and diamond, and their differences were worse than predicting none (1.04 against 0.54 J/m²). The dipole is unchecked. Where two metals' barriers were calculated to differ by 0.65 eV or more, the measured difference was typically a third of that, so a ranking of metals is the calculation's, and may not hold in real contacts. The 25 electron barriers that were calculated at 0.6 eV or less, with 1.5 eV or more for holes, were 0.5 eV too low on average. About a fifth of the library was added after this comparison: most of its magnets, ordered alloys and semimetals, every crystal of over 24 atoms, and those with Pr, Nd or a noble gas. Eleven electron barriers with those metals, seven of them Cr's, were then 0.77 eV off, or 0.43 without Cr on BN, which was 2.2 eV too low. Three more were stopped unfinished.", "properties": {"electron barrier": {"bar": "missed, with an error in a change of substrate of 0.63 eV, against a bar of 0.40 and 1.31 for predicting no change", "least_change_taken_as_resolved": "0.65 eV"}, "hole barrier": {"bar": "missed, with an error in a change of substrate of 0.80 eV, against a bar of 0.40 and 1.71 for predicting no change", "least_change_taken_as_resolved": "0.8 eV"}}, "failed": {"a barrier's change between two metals on one substrate": "an error of 0.44 eV, against a bar of 0.40 and 0.38 for predicting no change", "work of separation": "an error in a change of 1.04 J/m², against a bar of 0.45 and 0.54 for predicting no change"}}, "known_limit": "Against measurements of liquid metals on crystals with a gap, this method's works of separation did worse than predicting no change. They are those of ideal, clean faces, and can be many times the measured ones, above all on diamond, SiC and nitrides.", "warnings": ["Only those faces of SrTa₄O₁₁ that have small cells were tried, so it may have one of lower energy.", "Nothing tests how far the two crystals would react in time, or whether this interface could be grown. Other faces, endings or oxygen contents can give very different values."], "caution": "Some of these results are doubtful; see the notes after them.", "substrate": {"formula": "SrTa4O11", "space_group": "P6_322", "lattice_lengths_A": [6.243, 6.243, 12.349], "face": "(11-20)", "cells_in_the_ending": 1, "outer_planes_before_relaxing": "TaO₄, Sr₂Ta₂O₄ at 0.9 Å, TaO₄ at 1.6 Å, Ta₂O₂ at 1.9 Å (the cut goes through a plane of Ta₃O₆, and leaves it partly filled, with TaO₄)", "on_the_relaxed_bare_face": "each element's outermost atom lies at a depth of 0.0 Å for O, 1.2 Å for Ta and 1.5 Å for Sr", "hse06_gap_eV": 4.9, "r2scan_rvv10_gap_without_spin_orbit_coupling_eV": 4.09, "spin_orbit_coupling_included": true, "bare_ionisation_energy_eV": 7.58, "bare_electron_affinity_eV": 2.68}, "film": {"formula": "CoSi", "space_group": "P2_13", "lattice_lengths_A": [4.376, 4.376, 4.376], "face": "(111)", "cells_in_the_ending": 1, "outer_planes_before_relaxing": "Si, Co₃ at 0.8 Å, Si₃ at 1.6 Å, CoSi at 2.4 Å", "on_the_relaxed_bare_face": "each element's outermost atom lies at a depth of 0.0 Å for Si and 1.6 Å for Co", "note": "The lattice lengths are the unstrained crystal's, and the bare levels the strained film's.", "bare_work_function_eV": 5.05}, "fit": "4 cells of CoSi(111) on 1 of SrTa₄O₁₁(11-20), with [1-21] along [1-100], in 133.5 Å² and 352 atoms; the film is strained by +0.9% and −0.2% in the plane and −0.1% along its normal", "values": {"electron_barrier_eV": 1.16, "hole_barrier_eV": 3.74, "work_of_separation_J_per_m2": 1.21, "shortest_distance_across_A": 1.62, "interface_dipole_eV": 1.22}, "standard_errors": {}, "definitions": {"electron_barrier_eV": "The substrate's conduction edge less the Fermi level.", "hole_barrier_eV": "The Fermi level less the substrate's valence edge.", "work_of_separation_J_per_m2": "The energy to part the interface into two relaxed slabs, with the film still strained.", "shortest_distance_across_A": "The shortest distance between an atom of the substrate and one of the film.", "interface_dipole_eV": "How far joining raises the film's levels against the substrate's, from where a common vacuum level puts them."}, "search": ["the learned potential PET-MAD, with D3's dispersion, relaxed 96 placings of 6 pairs of endings, and has a work of separation of 1.60 J/m² for this one, against its own bare slabs", "SrTa₄O₁₁ ends, before relaxing and in one cell of its face, in TaO₄, Sr₂Ta₂O₄ at 0.9 Å, TaO₄ at 1.6 Å, Ta₂O₂ at 1.9 Å (the cut goes through a plane of Ta₃O₆, and leaves it partly filled, with TaO₄)", "CoSi ends, before relaxing and in one cell of its face, in Si, Co₃ at 0.8 Å, Si₃ at 1.6 Å, CoSi at 2.4 Å", "CoSi is chiral, and the search may have laid it in either hand"], "other_endings": ["with CoSi ending in Co₃, Si₃ at 0.8 Å, CoSi at 1.6 Å, Co₃ at 2.5 Å, the search's own cells rank 0.10 J/m² behind in the same DFT, and that pair was taken no further", "with SrTa₄O₁₁ ending in Ta₂O₂, O₆ at 0.6 Å, Ta₃O₂ at 1.2 Å, O₄ at 1.5 Å (the cut goes through a plane of Ta₃O₄, and leaves it partly filled, with Ta₂O₂) and CoSi ending in Co₃, Si₃ at 0.8 Å, CoSi at 1.6 Å, Co₃ at 2.5 Å, the search's own cells rank 0.15 J/m² behind in the same DFT, and that pair was taken no further"], "bonding": "shortest distance across 1.62 Å (Si–O, the film's atom first); contacts within 1.17 times their covalent radii and 0.7 Å of both atoms' shortest: Si–O 3.0 per nm² at 1.62–1.77 Å, Co–O 3.0 per nm² at 1.90–1.99 Å, Co–Ta 3.0 per nm² at 2.59–3.27 Å, Si–Ta 2.2 per nm² at 2.63–3.23 Å, Si–Sr 1.5 per nm² at 2.95–3.31 Å, Co–Sr 1.5 per nm² at 2.97–3.09 Å", "structure": {"cell_A": [[10.814, 0.0, 0.0], [0.0, 12.349, 0.0], [0.0, 0.0, 46.08]], "symbols": "O O Ta Ta O O O O O O Ta Ta O O Ta O O O O Sr Sr Ta Ta O O O O O O O O Ta O O Ta Ta O O O O O O Ta Ta O O Ta O O O O Sr Sr Ta Ta O O O O O O O O Ta O O Ta Ta O O O O O O Ta Ta O O Ta O O O O Sr Sr Ta Ta O O O O O O O O Ta O O Ta Ta O O O O O O Ta Ta O O Ta O O O O Sr Sr Ta Ta O O O O O O O O Ta O O Ta Ta O O O O O O Ta Ta O O Ta O O O O Sr Sr Ta Ta O O O O O O O O Ta O O Ta Ta O O O O O O Ta Ta O O Ta O O O O Sr Sr Ta Ta O O O O O O O O Ta Co Si Si Si Co Co Co Si Co Si Si Si Co Co Co Si Co Si Si Si Co Co Co Si Co Si Si Si Co Co Co Si Co Si Si Si Co Co Co Si Co Si Si Si Co Co Co Si Co Si Si Si Co Co Co Si Co Si Si Si Co Co Co Si Co Si Si Si Co Co Co Si Co Si Si Si Co Co Co Si Co Si Si Si Co Co Co Si Co Si Si Si Co Co Co Si Co Si Si Si Co Co Co Si Co Si Si Si Co Co Co Si Co Si Si Si Co Co Co Si Co Si Si Si Co Co Co Si Co Si Si Si Co Co Co Si Co Si Si Si Co Co Co Si Co Si Si Si Co Co Co Si Co Si Si Si Co Co Co Si", "substrate_atoms": 192, "positions_from_the_learned_potential_A": [[8.73, 7.57, 7.02], [2.03, 4.92, 6.88], [8.78, 6.13, 8.05], [1.93, 6.27, 8.04], [10.76, 6.16, 8.37], [1.9, 8.2, 7.9], [8.76, 4.19, 7.87], [2.82, 1.15, 7.56], [7.8, 11.05, 7.71], [5.34, 0.02, 8.12], [7.13, 0.04, 8.7], [3.54, 12.29, 8.69], [7.7, 1.8, 8.51], [2.98, 10.53, 8.54], [10.78, 0.02, 9.38], [6.93, 6.25, 8.78], [3.68, 6.19, 8.9], [10.37, 1.72, 8.68], [0.31, 10.62, 8.78], [1.66, 3.03, 8.52], [8.95, 9.31, 9.0], [1.79, 9.23, 9.54], [8.83, 3.13, 9.49], [1.79, 0.53, 9.77], [8.98, 6.78, 9.89], [1.67, 5.4, 9.81], [8.95, 11.9, 9.78], [0.35, 8.09, 10.19], [10.28, 4.21, 10.18], [4.03, 0.09, 10.61], [6.68, 12.23, 10.59], [10.75, 6.11, 10.62], [2.99, 8.12, 10.55], [7.61, 4.27, 10.48], [3.31, 6.11, 10.8], [7.1, 6.24, 10.67], [5.27, 6.2, 11.05], [7.27, 8.12, 11.19], [3.47, 4.24, 11.25], [8.72, 1.86, 11.11], [1.96, 10.52, 11.13], [10.79, 0.05, 11.34], [2.02, 0.03, 11.76], [8.76, 12.35, 11.77], [2.34, 1.9, 11.91], [8.45, 10.45, 11.85], [5.38, 12.35, 12.07], [1.4, 6.25, 12.01], [9.63, 6.03, 12.17], [5.09, 1.91, 12.28], [5.72, 10.44, 12.3], [7.24, 3.15, 12.77], [3.55, 9.22, 12.76], [7.21, 9.23, 12.8], [3.59, 3.1, 12.81], [7.2, 0.49, 12.87], [3.62, 6.61, 12.82], [7.19, 5.78, 12.76], [3.59, 11.85, 12.87], [5.74, 8.08, 13.46], [5.07, 4.27, 13.46], [9.48, 0.0, 13.61], [1.33, 0.0, 13.61], [5.41, 6.17, 13.73], [8.48, 8.08, 13.8], [2.34, 4.27, 13.8], [8.88, 6.17, 13.96], [1.94, 6.17, 13.96], [10.81, 6.17, 14.38], [2.0, 8.08, 14.38], [8.81, 4.27, 14.38], [3.41, 1.91, 14.42], [7.41, 10.44, 14.42], [5.41, 0.0, 14.42], [7.34, 0.0, 14.84], [3.47, 0.0, 14.84], [7.74, 1.91, 15.0], [3.07, 10.44, 15.0], [10.81, 0.0, 15.07], [6.74, 6.17, 15.19], [4.07, 6.17, 15.19], [10.48, 1.91, 15.34], [0.34, 10.44, 15.34], [1.8, 3.09, 15.96], [9.01, 9.26, 15.96], [1.8, 9.26, 15.96], [9.01, 3.09, 15.96], [1.8, 0.43, 15.96], [9.01, 6.6, 15.96], [1.8, 5.75, 15.96], [9.01, 11.92, 15.96], [0.34, 8.08, 16.58], [10.48, 4.27, 16.58], [4.07, 0.0, 16.73], [6.74, 0.0, 16.73], [10.81, 6.17, 16.85], [3.07, 8.08, 16.92], [7.74, 4.27, 16.92], [3.47, 6.17, 17.08], [7.34, 6.17, 17.08], [5.41, 6.17, 17.5], [7.41, 8.08, 17.5], [3.41, 4.27, 17.5], [8.81, 1.91, 17.54], [2.0, 10.44, 17.54], [10.81, 0.0, 17.54], [1.94, 0.0, 17.97], [8.88, 0.0, 17.97], [2.34, 1.91, 18.12], [8.48, 10.44, 18.12], [5.41, 0.0, 18.2], [1.33, 6.17, 18.31], [9.48, 6.17, 18.31], [5.07, 1.91, 18.47], [5.74, 10.44, 18.47], [7.21, 3.09, 19.08], [3.6, 9.26, 19.08], [7.21, 9.26, 19.08], [3.6, 3.09, 19.08], [7.21, 0.43, 19.08], [3.6, 6.6, 19.08], [7.21, 5.75, 19.08], [3.6, 11.92, 19.08], [5.74, 8.08, 19.7], [5.07, 4.27, 19.7], [9.48, 0.0, 19.85], [1.33, 0.0, 19.85], [5.41, 6.17, 19.97], [8.48, 8.08, 20.04], [2.34, 4.27, 20.04], [8.88, 6.17, 20.2], [1.94, 6.17, 20.2], [10.81, 6.15, 20.65], [1.98, 8.09, 20.65], [8.77, 4.26, 20.69], [3.35, 1.92, 20.68], [7.42, 10.42, 20.69], [5.41, 12.34, 20.59], [7.32, 12.32, 21.05], [3.37, 0.02, 21.02], [7.74, 1.9, 21.29], [3.06, 10.44, 21.29], [10.81, 12.35, 21.31], [6.72, 6.2, 21.48], [4.09, 6.17, 21.5], [10.46, 1.9, 21.66], [0.3, 10.43, 21.57], [1.78, 3.05, 22.23], [9.02, 9.24, 22.2], [1.75, 9.29, 22.19], [9.0, 3.09, 22.22], [1.75, 0.34, 22.29], [9.0, 6.61, 22.23], [1.83, 5.64, 22.16], [9.03, 11.9, 22.22], [0.32, 8.09, 22.77], [10.46, 4.24, 22.88], [4.22, 0.14, 22.73], [6.83, 12.28, 23.0], [0.11, 6.16, 23.08], [3.09, 8.11, 23.12], [7.74, 4.28, 23.26], [3.34, 6.23, 23.41], [7.36, 6.16, 23.29], [5.44, 6.11, 23.85], [7.49, 8.07, 23.92], [3.28, 4.26, 23.99], [8.72, 1.91, 23.86], [1.84, 10.41, 23.87], [10.63, 0.03, 24.02], [1.68, 12.24, 24.54], [8.71, 0.02, 24.2], [2.32, 1.77, 24.46], [8.58, 10.36, 24.46], [5.21, 12.33, 24.26], [1.45, 6.22, 24.38], [9.55, 6.22, 24.59], [5.07, 1.91, 24.59], [5.77, 10.38, 24.53], [7.17, 3.05, 25.34], [3.7, 9.28, 25.11], [7.16, 9.42, 25.27], [3.63, 2.93, 25.26], [6.89, 0.36, 25.37], [3.67, 6.69, 25.38], [7.35, 5.75, 25.48], [3.63, 11.84, 25.19], [6.01, 8.03, 25.97], [5.09, 4.24, 25.97], [8.94, 12.2, 26.24], [1.1, 12.33, 26.31], [5.35, 6.19, 26.01], [5.48, 2.91, 39.2], [8.82, 6.61, 38.68], [5.96, 6.99, 38.69], [7.05, 4.37, 38.68], [7.67, 2.21, 37.88], [4.98, 5.13, 37.88], [3.77, 1.36, 37.88], [5.47, 2.9, 37.07], [7.27, 5.99, 36.84], [5.13, 6.57, 36.17], [7.84, 3.86, 36.17], [8.86, 7.54, 36.17], [4.04, 2.25, 35.37], [6.75, 2.01, 35.38], [5.61, 4.45, 35.37], [7.27, 5.99, 34.59], [3.67, 5.99, 34.33], [6.94, 3.49, 33.64], [4.23, 3.87, 33.64], [5.25, 1.36, 33.64], [5.84, 5.34, 32.88], [8.56, 5.1, 32.88], [7.41, 7.53, 32.88], [3.67, 5.99, 32.08], [5.48, 2.91, 31.86], [8.72, 6.57, 31.08], [6.04, 6.96, 31.1], [7.04, 4.44, 31.1], [7.68, 2.24, 30.42], [4.95, 5.09, 30.39], [3.8, 1.35, 30.41], [5.43, 2.88, 29.6], [7.24, 5.99, 29.29], [5.12, 6.55, 28.64], [7.79, 3.93, 28.49], [8.75, 7.49, 28.36], [3.96, 2.29, 27.96], [6.78, 1.98, 28.08], [5.45, 4.41, 27.9], [8.94, 5.85, 26.03], [5.48, 9.08, 39.2], [8.82, 0.44, 38.68], [5.96, 0.82, 38.69], [7.05, 10.54, 38.68], [7.67, 8.39, 37.88], [4.98, 11.3, 37.88], [3.77, 7.54, 37.88], [5.47, 9.07, 37.07], [7.27, 12.17, 36.84], [5.13, 0.4, 36.17], [7.84, 10.04, 36.17], [8.86, 1.36, 36.17], [4.04, 8.43, 35.37], [6.75, 8.18, 35.38], [5.61, 10.62, 35.37], [7.27, 12.16, 34.59], [3.67, 12.17, 34.33], [6.94, 9.66, 33.64], [4.23, 10.04, 33.64], [5.25, 7.54, 33.64], [5.84, 11.51, 32.88], [8.56, 11.27, 32.88], [7.41, 1.35, 32.88], [3.68, 12.15, 32.06], [5.48, 9.08, 31.82], [8.76, 0.39, 31.11], [6.04, 0.8, 31.09], [7.04, 10.63, 31.09], [7.64, 8.42, 30.28], [4.96, 11.3, 30.35], [3.79, 7.52, 30.42], [5.47, 9.13, 29.55], [7.31, 12.18, 29.34], [5.13, 0.4, 28.42], [7.87, 10.07, 28.43], [8.89, 1.42, 28.58], [3.98, 8.42, 28.05], [6.68, 8.25, 27.8], [5.75, 10.67, 27.88], [7.36, 12.33, 26.97], [0.07, 12.17, 39.2], [3.41, 3.52, 38.68], [0.56, 3.9, 38.69], [1.65, 1.28, 38.68], [2.26, 11.47, 37.88], [10.39, 2.04, 37.88], [9.18, 10.62, 37.88], [0.06, 12.16, 37.07], [1.87, 2.9, 36.84], [10.54, 3.49, 36.17], [2.43, 0.77, 36.17], [3.45, 4.45, 36.17], [9.45, 11.52, 35.37], [1.35, 11.27, 35.38], [0.2, 1.36, 35.37], [1.86, 2.9, 34.59], [9.07, 2.91, 34.33], [1.53, 0.4, 33.64], [9.63, 0.78, 33.64], [10.66, 10.63, 33.64], [0.44, 2.25, 32.88], [3.15, 2.01, 32.88], [2.0, 4.44, 32.88], [9.08, 2.91, 32.06], [0.07, 12.17, 31.83], [3.34, 3.48, 31.14], [0.6, 3.88, 31.13], [1.64, 1.34, 31.14], [2.27, 11.5, 30.37], [10.37, 2.01, 30.35], [9.19, 10.62, 30.36], [0.1, 12.14, 29.57], [1.85, 2.89, 29.44], [10.54, 3.42, 28.48], [2.5, 0.77, 28.6], [3.35, 4.46, 28.62], [9.52, 11.52, 27.98], [1.38, 11.25, 27.88], [0.31, 1.29, 27.86], [1.83, 2.96, 27.18], [0.07, 5.99, 39.2], [3.41, 9.7, 38.68], [0.56, 10.08, 38.69], [1.65, 7.45, 38.68], [2.26, 5.3, 37.88], [10.39, 8.21, 37.88], [9.18, 4.45, 37.88], [0.06, 5.99, 37.07], [1.87, 9.08, 36.84], [10.54, 9.66, 36.17], [2.43, 6.95, 36.17], [3.45, 10.63, 36.17], [9.45, 5.34, 35.37], [1.35, 5.1, 35.38], [0.2, 7.53, 35.37], [1.86, 9.07, 34.59], [9.07, 9.08, 34.33], [1.53, 6.57, 33.64], [9.63, 6.96, 33.64], [10.66, 4.45, 33.64], [0.44, 8.43, 32.88], [3.15, 8.19, 32.88], [2.0, 10.61, 32.88], [9.04, 9.07, 32.04], [0.05, 6.0, 31.87], [3.36, 9.66, 31.12], [0.61, 10.05, 31.13], [1.62, 7.52, 31.14], [2.23, 5.33, 30.43], [10.34, 8.21, 30.4], [9.18, 4.45, 30.38], [0.04, 5.99, 29.63], [1.85, 9.08, 29.46], [10.52, 9.63, 28.54], [2.39, 6.94, 28.57], [3.48, 10.61, 28.48], [9.48, 5.31, 27.98], [1.29, 5.08, 28.01], [0.17, 7.5, 27.99], [1.73, 8.98, 27.23]], "relaxed_positions_A": [[8.73, 7.57, 7.02], [2.03, 4.92, 6.88], [8.78, 6.13, 8.05], [1.93, 6.27, 8.04], [10.76, 6.16, 8.37], [1.9, 8.2, 7.9], [8.76, 4.19, 7.87], [2.82, 1.15, 7.56], [7.8, 11.05, 7.71], [5.34, 0.02, 8.12], [7.13, 0.04, 8.7], [3.54, 12.29, 8.69], [7.7, 1.8, 8.51], [2.98, 10.53, 8.54], [10.78, 0.02, 9.38], [6.93, 6.25, 8.78], [3.68, 6.19, 8.9], [10.37, 1.72, 8.68], [0.31, 10.62, 8.78], [1.66, 3.03, 8.52], [8.95, 9.31, 9.0], [1.79, 9.23, 9.54], [8.83, 3.13, 9.49], [1.79, 0.53, 9.77], [8.98, 6.78, 9.89], [1.67, 5.4, 9.81], [8.95, 11.9, 9.78], [0.35, 8.09, 10.19], [10.28, 4.21, 10.18], [4.03, 0.09, 10.61], [6.68, 12.23, 10.59], [10.75, 6.11, 10.62], [2.99, 8.12, 10.55], [7.61, 4.27, 10.48], [3.31, 6.11, 10.8], [7.1, 6.24, 10.67], [5.27, 6.2, 11.05], [7.27, 8.12, 11.19], [3.47, 4.24, 11.25], [8.72, 1.86, 11.11], [1.96, 10.52, 11.13], [10.79, 0.05, 11.34], [2.02, 0.03, 11.76], [8.76, 12.35, 11.77], [2.34, 1.9, 11.91], [8.45, 10.45, 11.85], [5.38, 12.35, 12.07], [1.4, 6.25, 12.01], [9.63, 6.03, 12.17], [5.09, 1.91, 12.28], [5.72, 10.44, 12.3], [7.24, 3.15, 12.77], [3.55, 9.22, 12.76], [7.21, 9.23, 12.8], [3.59, 3.1, 12.81], [7.2, 0.49, 12.87], [3.62, 6.61, 12.82], [7.19, 5.78, 12.76], [3.59, 11.85, 12.87], [5.74, 8.08, 13.46], [5.07, 4.27, 13.46], [9.48, 0.0, 13.61], [1.33, 0.0, 13.61], [5.41, 6.17, 13.73], [8.48, 8.08, 13.8], [2.34, 4.27, 13.8], [8.88, 6.17, 13.96], [1.94, 6.17, 13.96], [10.81, 6.17, 14.38], [2.0, 8.08, 14.38], [8.81, 4.27, 14.38], [3.41, 1.91, 14.42], [7.41, 10.44, 14.42], [5.41, 0.0, 14.42], [7.34, 0.0, 14.84], [3.47, 0.0, 14.84], [7.74, 1.91, 15.0], [3.07, 10.44, 15.0], [10.81, 0.0, 15.07], [6.74, 6.17, 15.19], [4.07, 6.17, 15.19], [10.48, 1.91, 15.34], [0.34, 10.44, 15.34], [1.8, 3.09, 15.96], [9.01, 9.26, 15.96], [1.8, 9.26, 15.96], [9.01, 3.09, 15.96], [1.8, 0.43, 15.96], [9.01, 6.6, 15.96], [1.8, 5.75, 15.96], [9.01, 11.92, 15.96], [0.34, 8.08, 16.58], [10.48, 4.27, 16.58], [4.07, 0.0, 16.73], [6.74, 0.0, 16.73], [10.81, 6.17, 16.85], [3.07, 8.08, 16.92], [7.74, 4.27, 16.92], [3.47, 6.17, 17.08], [7.34, 6.17, 17.08], [5.41, 6.17, 17.5], [7.41, 8.08, 17.5], [3.41, 4.27, 17.5], [8.81, 1.91, 17.54], [2.0, 10.44, 17.54], [10.81, 0.0, 17.54], [1.94, 0.0, 17.97], [8.88, 0.0, 17.97], [2.34, 1.91, 18.12], [8.48, 10.44, 18.12], [5.41, 0.0, 18.2], [1.33, 6.17, 18.31], [9.48, 6.17, 18.31], [5.07, 1.91, 18.47], [5.74, 10.44, 18.47], [7.21, 3.09, 19.08], [3.6, 9.26, 19.08], [7.21, 9.26, 19.08], [3.6, 3.09, 19.08], [7.21, 0.43, 19.08], [3.6, 6.6, 19.08], [7.21, 5.75, 19.08], [3.6, 11.92, 19.08], [5.74, 8.08, 19.7], [5.07, 4.27, 19.7], [9.48, 0.0, 19.85], [1.33, 0.0, 19.85], [5.41, 6.17, 19.97], [8.48, 8.08, 20.04], [2.34, 4.27, 20.04], [8.88, 6.17, 20.2], [1.94, 6.17, 20.2], [10.81, 6.16, 20.62], [1.99, 8.09, 20.61], [8.78, 4.27, 20.67], [3.37, 1.92, 20.66], [7.42, 10.42, 20.67], [5.42, 12.33, 20.57], [7.35, 12.34, 21.05], [3.39, 0.01, 21.02], [7.75, 1.9, 21.27], [3.08, 10.44, 21.26], [10.82, 12.35, 21.35], [6.75, 6.21, 21.45], [4.09, 6.15, 21.47], [10.46, 1.91, 21.64], [0.31, 10.43, 21.55], [1.81, 3.04, 22.27], [9.01, 9.24, 22.22], [1.77, 9.28, 22.18], [9.02, 3.11, 22.23], [1.78, 0.35, 22.26], [9.0, 6.62, 22.21], [1.84, 5.65, 22.15], [9.02, 11.89, 22.2], [0.33, 8.08, 22.77], [10.47, 4.25, 22.86], [4.26, 0.18, 22.72], [6.86, 12.28, 22.99], [0.12, 6.17, 23.1], [3.09, 8.09, 23.1], [7.75, 4.31, 23.24], [3.37, 6.2, 23.41], [7.36, 6.2, 23.31], [5.45, 6.15, 23.79], [7.53, 8.08, 23.95], [3.29, 4.28, 24.0], [8.74, 1.93, 23.83], [1.88, 10.4, 23.81], [10.67, 0.05, 23.88], [1.72, 12.24, 24.5], [8.73, 0.02, 24.18], [2.35, 1.76, 24.48], [8.59, 10.4, 24.46], [5.24, 12.34, 24.26], [1.45, 6.23, 24.38], [9.53, 6.21, 24.58], [5.05, 1.91, 24.62], [5.8, 10.38, 24.5], [7.18, 3.05, 25.33], [3.72, 9.28, 25.07], [7.18, 9.46, 25.34], [3.65, 2.95, 25.34], [6.93, 0.42, 25.32], [3.69, 6.71, 25.37], [7.33, 5.76, 25.47], [3.66, 11.8, 25.15], [6.03, 8.05, 25.96], [5.12, 4.26, 25.92], [8.97, 12.25, 26.22], [1.12, 12.13, 26.22], [5.35, 6.22, 26.05], [5.43, 2.9, 39.21], [8.77, 6.6, 38.7], [5.92, 6.98, 38.7], [7.01, 4.36, 38.7], [7.62, 2.2, 37.9], [4.93, 5.12, 37.9], [3.73, 1.35, 37.9], [5.43, 2.89, 37.09], [7.23, 5.98, 36.86], [5.09, 6.57, 36.19], [7.79, 3.85, 36.19], [8.81, 7.53, 36.19], [4.0, 2.24, 35.39], [6.71, 2.0, 35.39], [5.57, 4.44, 35.39], [7.23, 5.98, 34.6], [3.62, 5.98, 34.34], [6.9, 3.48, 33.66], [4.18, 3.86, 33.66], [5.2, 1.36, 33.66], [5.8, 5.33, 32.9], [8.52, 5.09, 32.9], [7.37, 7.52, 32.9], [3.62, 5.98, 32.08], [5.42, 2.9, 31.87], [8.67, 6.57, 31.1], [5.99, 6.95, 31.12], [6.99, 4.43, 31.12], [7.61, 2.23, 30.42], [4.9, 5.08, 30.36], [3.75, 1.34, 30.41], [5.37, 2.88, 29.6], [7.2, 5.97, 29.3], [5.1, 6.55, 28.64], [7.73, 3.93, 28.47], [8.69, 7.47, 28.41], [3.92, 2.26, 27.92], [6.73, 1.98, 28.06], [5.38, 4.37, 27.86], [8.93, 5.81, 26.03], [5.43, 9.07, 39.21], [8.77, 0.43, 38.7], [5.92, 0.81, 38.7], [7.01, 10.53, 38.7], [7.62, 8.38, 37.9], [4.93, 11.29, 37.9], [3.73, 7.53, 37.9], [5.43, 9.07, 37.09], [7.23, 12.16, 36.86], [5.09, 0.39, 36.19], [7.79, 10.03, 36.19], [8.81, 1.36, 36.19], [4.0, 8.42, 35.39], [6.71, 8.17, 35.39], [5.57, 10.61, 35.39], [7.23, 12.15, 34.6], [3.62, 12.16, 34.34], [6.9, 9.65, 33.66], [4.18, 10.03, 33.66], [5.2, 7.53, 33.66], [5.8, 11.51, 32.9], [8.52, 11.26, 32.9], [7.37, 1.34, 32.9], [3.63, 12.14, 32.07], [5.43, 9.07, 31.83], [8.72, 0.39, 31.13], [5.98, 0.79, 31.12], [7.0, 10.61, 31.11], [7.6, 8.42, 30.28], [4.93, 11.3, 30.33], [3.74, 7.52, 30.4], [5.45, 9.13, 29.55], [7.27, 12.18, 29.31], [5.1, 0.4, 28.44], [7.82, 10.07, 28.44], [8.83, 1.42, 28.6], [3.97, 8.42, 28.03], [6.63, 8.25, 27.79], [5.72, 10.69, 27.82], [7.35, 12.35, 26.93], [0.02, 12.16, 39.21], [3.36, 3.52, 38.7], [0.51, 3.89, 38.7], [1.6, 1.27, 38.7], [2.22, 11.46, 37.9], [10.34, 2.03, 37.9], [9.13, 10.62, 37.9], [0.02, 12.15, 37.09], [1.82, 2.9, 36.86], [10.49, 3.48, 36.19], [2.38, 0.77, 36.19], [3.4, 4.44, 36.19], [9.41, 11.51, 35.39], [1.3, 11.26, 35.39], [0.16, 1.35, 35.39], [1.82, 2.89, 34.6], [9.03, 2.9, 34.34], [1.49, 0.39, 33.66], [9.59, 0.77, 33.66], [10.61, 10.62, 33.66], [0.39, 2.24, 32.9], [3.11, 2.0, 32.9], [1.96, 4.43, 32.9], [9.04, 2.9, 32.08], [0.02, 12.15, 31.85], [3.29, 3.47, 31.14], [0.55, 3.87, 31.15], [1.6, 1.33, 31.16], [2.23, 11.49, 30.36], [10.32, 2.01, 30.37], [9.13, 10.61, 30.35], [0.06, 12.12, 29.61], [1.79, 2.87, 29.43], [10.51, 3.43, 28.49], [2.44, 0.77, 28.6], [3.29, 4.41, 28.6], [9.48, 11.52, 28.0], [1.34, 11.27, 27.89], [0.22, 1.29, 27.93], [1.74, 2.94, 27.15], [0.02, 5.98, 39.21], [3.36, 9.69, 38.7], [0.51, 10.07, 38.7], [1.6, 7.45, 38.7], [2.22, 5.29, 37.9], [10.34, 8.21, 37.9], [9.13, 4.44, 37.9], [0.02, 5.98, 37.09], [1.82, 9.07, 36.86], [10.49, 9.65, 36.19], [2.38, 6.94, 36.19], [3.4, 10.62, 36.19], [9.41, 5.33, 35.39], [1.3, 5.09, 35.39], [0.16, 7.52, 35.39], [1.82, 9.06, 34.6], [9.03, 9.07, 34.34], [1.49, 6.56, 33.66], [9.59, 6.95, 33.66], [10.61, 4.44, 33.66], [0.39, 8.42, 32.9], [3.11, 8.18, 32.9], [1.96, 10.61, 32.9], [9.01, 9.06, 32.05], [0.0, 5.99, 31.87], [3.32, 9.66, 31.13], [0.57, 10.03, 31.15], [1.58, 7.52, 31.15], [2.18, 5.33, 30.4], [10.29, 8.2, 30.37], [9.13, 4.44, 30.37], [-0.0, 5.98, 29.63], [1.81, 9.08, 29.42], [10.49, 9.61, 28.49], [2.35, 6.97, 28.56], [3.43, 10.6, 28.47], [9.43, 5.3, 27.99], [1.25, 5.11, 27.98], [0.1, 7.47, 27.97], [1.66, 8.95, 27.16]], "largest_force_eV_per_A": 0.042}, "notes_on_the_results": {"warnings": ["SrTa₄O₁₁'s bare levels, and so the dipole, are those of its partly filled plane, and may be far from a real surface's. So may the line-up, where the crystals hardly bond.", "The joined cell has rearranged, moving an atom of Si in CoSi by 2.0 Å, and another search could end elsewhere.", "The crystals have begun to react or mix, and the values include that. These atoms have lost at least half of their shortest bonds to their own crystal, and are bonded to the other: 1 Si of CoSi (from Co to O).", "Alone, the slab of SrTa₄O₁₁ has rearranged, moving an atom of O by 2.9 Å. Its bare levels are that slab's, and the work is measured against it.", "Alone, the slab of CoSi has rearranged, moving an atom of Si by 3.5 Å. Its bare levels are that slab's, and the work is measured against it.", "The method joins the film to the table's slab again only where under 0.5 J/m² of work is left, so this joined cell is the search's own, and may not be the lowest. A lower one would have a higher work, and could have another line-up and dipole.", "The comparison with measurements had each search's own bare slabs and joined cell, so it doesn't test a work that is found this way."]}, "run_times": ["structure search with the learned potential PET-MAD and D3 (352 atoms): 2,533 s on 16 vCPUs (AMD EPYC).", "r²SCAN+rVV10 potentials and edges of a bulk crystal in our DFT code (32 atoms): 9 s on 16 vCPUs (AMD EPYC).", "HSE06 band edges of a bulk crystal in our DFT code (32 atoms): 24 s on 60 vCPUs (AMD EPYC).", "r²SCAN+rVV10 relaxation of a slab in our DFT code, 9 runs (160 to 352 atoms): 204 to 11,328 s each on 16 vCPUs (AMD EPYC, Intel Xeon).", "r²SCAN+rVV10 single point of a slab in our DFT code, 3 runs (352 atoms): 460 to 591 s each on 60 vCPUs (Intel Xeon).", "r²SCAN+rVV10 single point of a slab in our DFT code, 4 runs (160 to 192 atoms): 108 to 415 s each on 16 vCPUs (Intel Xeon).", "r²SCAN+rVV10 single point of the table's slab in our DFT code (192 atoms): 289 s on 16 vCPUs (Intel Xeon).", "HSE06 band edges of SrTa₄O₁₁, at listed points and over the zone, in our DFT code (32 atoms): 130 s on 16 vCPUs (Intel Xeon)."]}